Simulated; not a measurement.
{"material": "Cmcm InI(010) on 4H SiC(10-10)", "family": "junctions of semiconductors and insulators", "design": {"substrate": "SiC 4H", "film": "InI", "fit": 1}, "method": "One abrupt interface between two stoichiometric slabs in vacuum, at 0 K, with the film strained to the substrate. Indices are on the axes of each space group's standard setting. Each crystal was relaxed beforehand in r²SCAN+rVV10 in VASP. The learned potential PET-MAD ranked its faces and endings, and with D3 chose the arrangement, and but for magnetic metals and some other magnets set the film's thinning and inner displacements and each slab's far face, which DFT holds as they are. r²SCAN+rVV10 in our DFT code (PAW, 480 eV, dipole correction) relaxed up to 6 Å on each side of the interface, and the same atoms of each slab alone, for up to three pairs of endings. The values are those of the pair with the highest work of separation less the cost of its two cuts, which is the potential's less what the bare slabs gain in DFT. Band edges are those of the unstrained bulk crystals in HSE06, plus any spin–orbit shift from r²SCAN in VASP, lined up by the atoms' potentials in each slab's middle, and followed to the interface along any field there.", "check_against_measurements": {"summary": "The valence offsets were compared with published measurements on 103 pairs, whatever face was measured, and the conduction offsets on 40, many of them derived from measured gaps. They were 0.91 and 0.93 eV off (root mean square). Half of the valence offsets were within 0.38 eV, but 19 missed by over 1 eV, and the worst by 3.9 eV. Sorted afterwards, those with a face that is said to be made neutral by a partly filled plane, or with a warning of a field, did no better than predicting no change, and those with a gap of over 6 eV were about 1.2 eV off. The work and the dipole are unchecked. About a fifth of the library was added after this comparison: most of its magnets, ordered alloys and semimetals, every crystal of over 24 atoms, and those with Pr, Nd or a noble gas.", "properties": {"valence offset": {"bar": "missed, with a mean error in a change of 0.92 eV, against a bar of 0.35 and 1.76 for predicting no change", "least_change_taken_as_resolved": "0.95 eV"}, "conduction offset": {"bar": "missed, with a mean error in a change of 0.70 eV, against a bar of 0.35 and 1.42 for predicting no change", "least_change_taken_as_resolved": "0.95 eV"}}}, "known_limit": "Our DFT code often warns that a k-mesh, which is shifted off Γ, lacks the crystal's symmetry. For 107 bulk crystals with that warning, the HSE06 gaps were within 0.1 eV of VASP's. Its effect on the slabs is untested.", "warnings": ["Nothing tests how far the two crystals would react in time, or whether this interface could be grown. Other faces, endings or oxygen contents can give very different values."], "caution": "Some of these results are doubtful; see the notes after them.", "substrate": {"formula": "SiC", "space_group": "P6_3mc (4H)", "lattice_lengths_A": [3.074, 3.074, 10.063], "face": "(10-10)", "cells_in_the_ending": 1, "outer_planes_before_relaxing": "SiC, Si₂C₂ at 0.9 Å, SiC at 1.8 Å, SiC at 2.7 Å", "on_the_relaxed_bare_face": "each element's outermost atom lies at a depth of 0.0 Å for C and 0.1 Å for Si", "hse06_gap_eV": 3.14, "r2scan_rvv10_gap_without_spin_orbit_coupling_eV": 2.57, "spin_orbit_coupling_included": false, "bare_ionisation_energy_eV": 6.4, "bare_electron_affinity_eV": 3.26}, "film": {"formula": "InI", "space_group": "Cmcm", "lattice_lengths_A": [4.852, 12.628, 4.711], "face": "(010)", "cells_in_the_ending": 1, "outer_planes_before_relaxing": "In, I at 0.6 Å", "on_the_relaxed_bare_face": "each element's outermost atom lies at a depth of 0.0 Å for In and 0.5 Å for I", "note": "The lattice lengths are the unstrained crystal's, and the bare levels the strained film's.", "hse06_gap_eV": 1.42, "r2scan_rvv10_gap_without_spin_orbit_coupling_eV": 1.26, "spin_orbit_coupling_included": true, "bare_ionisation_energy_eV": 4.68, "bare_electron_affinity_eV": 3.27}, "fit": "4 cells of InI(010) on 3 of SiC(10-10), with [001] along [1-210], in 92.8 Å² and 232 atoms; the film is strained by +3.7% and −2.1% in the plane and −0.6% along its normal", "values": {"valence_offset_eV": 0.86, "conduction_offset_eV": -0.86, "work_of_separation_J_per_m2": 1.14, "shortest_distance_across_A": 2.25, "interface_dipole_eV": -0.85, "alignment": "straddling (type I), with the lower conduction edge in InI and the higher valence edge in InI"}, "standard_errors": {}, "definitions": {"valence_offset_eV": "The film's valence edge less the substrate's.", "conduction_offset_eV": "The film's conduction edge less the substrate's.", "work_of_separation_J_per_m2": "The energy to part the interface into two relaxed slabs, with the film still strained.", "shortest_distance_across_A": "The shortest distance between an atom of the substrate and one of the film.", "interface_dipole_eV": "How far joining raises the film's levels against the substrate's, from where a common vacuum level puts them."}, "search": ["the learned potential PET-MAD, with D3's dispersion, relaxed 32 placings, and has a work of separation of 1.21 J/m² for this one", "SiC ends, before relaxing and in one cell of its face, in SiC, Si₂C₂ at 0.9 Å, SiC at 1.8 Å, SiC at 2.7 Å", "InI ends, before relaxing and in one cell of its face, in In, I at 0.6 Å"], "other_endings": [], "bonding": "shortest distance across 2.25 Å (In–C, the film's atom first); contacts within 1.17 times their covalent radii and 0.7 Å of both atoms' shortest: In–C 3.2 per nm² at 2.25–2.53 Å, In–Si 3.2 per nm² at 2.57–2.88 Å, I–Si 2.2 per nm² at 2.58 Å", "structure": {"cell_A": [[9.222, 0.0, 0.0], [0.0, 10.063, 0.0], [0.0, 0.0, 57.6]], "symbols": "Si C Si Si C C Si C Si C Si Si C C Si C Si C Si Si C C Si C Si C Si Si C C Si C Si C Si Si C C Si C Si C Si Si C C Si C Si C Si Si C C Si C Si C Si Si C C Si C Si C Si Si C C Si C Si C Si Si C C Si C Si C Si Si C C Si C Si C Si Si C C Si C Si C Si Si C C Si C Si C Si Si C C Si C Si C Si Si C C Si C Si C Si Si C C Si C Si C Si Si C C Si C Si C Si Si C C Si C Si C Si Si C C Si C Si C Si Si C C Si C Si C Si Si C C Si C In I I In In I I In In I I In In I I In In I I In In I I In In I I In In I I In In I I In In I I In In I I In In I I In In I I In In I I In In I I In In I I In", "substrate_atoms": 168, "positions_from_the_learned_potential_A": [[1.54, 2.4, 7.28], [1.54, 0.69, 7.21], [3.07, 9.98, 7.82], [3.07, 5.07, 8.13], [3.07, 8.19, 8.06], [3.07, 3.26, 7.83], [1.54, 7.62, 8.79], [1.54, 5.69, 8.87], [0.0, 2.47, 9.78], [9.22, 0.63, 9.74], [1.54, 0.0, 10.61], [1.54, 5.05, 10.67], [1.54, 8.18, 10.65], [1.54, 3.17, 10.6], [3.07, 7.58, 11.51], [3.07, 5.66, 11.52], [1.54, 2.52, 12.41], [1.54, 0.62, 12.41], [3.07, 0.0, 13.29], [3.07, 5.03, 13.29], [3.07, 8.18, 13.29], [3.07, 3.15, 13.29], [1.54, 7.55, 14.18], [1.54, 5.66, 14.18], [0.0, 2.52, 15.07], [0.0, 0.62, 15.07], [1.54, 0.0, 15.95], [1.54, 5.03, 15.95], [1.54, 8.18, 15.95], [1.54, 3.15, 15.95], [3.07, 7.55, 16.84], [3.07, 5.66, 16.84], [1.54, 2.52, 17.73], [1.54, 0.62, 17.73], [3.07, 0.0, 18.62], [3.07, 5.03, 18.62], [3.07, 8.18, 18.62], [3.07, 3.15, 18.62], [1.54, 7.55, 19.5], [1.54, 5.66, 19.5], [9.22, 2.53, 20.4], [0.0, 0.63, 20.39], [1.54, 0.02, 21.27], [1.53, 5.03, 21.28], [1.53, 8.19, 21.29], [1.53, 3.15, 21.27], [3.08, 7.52, 22.1], [3.07, 5.67, 22.14], [1.57, 2.57, 23.09], [1.54, 0.64, 23.06], [9.22, 0.01, 23.91], [9.21, 5.01, 24.02], [9.2, 8.21, 23.99], [0.01, 3.16, 23.95], [1.53, 7.4, 24.52], [1.55, 5.68, 24.76], [4.61, 2.4, 7.28], [4.61, 0.69, 7.21], [6.15, 9.98, 7.82], [6.15, 5.07, 8.13], [6.15, 8.19, 8.06], [6.15, 3.26, 7.83], [4.61, 7.62, 8.79], [4.61, 5.69, 8.87], [3.07, 2.47, 9.78], [3.07, 0.63, 9.74], [4.61, 0.0, 10.61], [4.61, 5.05, 10.67], [4.61, 8.18, 10.65], [4.61, 3.17, 10.6], [6.15, 7.58, 11.51], [6.15, 5.66, 11.52], [4.61, 2.52, 12.41], [4.61, 0.62, 12.41], [6.15, 0.0, 13.29], [6.15, 5.03, 13.29], [6.15, 8.18, 13.29], [6.15, 3.15, 13.29], [4.61, 7.55, 14.18], [4.61, 5.66, 14.18], [3.07, 2.52, 15.07], [3.07, 0.62, 15.07], [4.61, 0.0, 15.95], [4.61, 5.03, 15.95], [4.61, 8.18, 15.95], [4.61, 3.15, 15.95], [6.15, 7.55, 16.84], [6.15, 5.66, 16.84], [4.61, 2.52, 17.73], [4.61, 0.62, 17.73], [6.15, 0.0, 18.62], [6.15, 5.03, 18.62], [6.15, 8.18, 18.62], [6.15, 3.15, 18.62], [4.61, 7.55, 19.5], [4.61, 5.66, 19.5], [3.07, 2.53, 20.4], [3.08, 0.63, 20.39], [4.62, 0.02, 21.27], [4.62, 5.03, 21.29], [4.62, 8.19, 21.29], [4.62, 3.15, 21.27], [6.16, 7.52, 22.15], [6.15, 5.65, 22.2], [4.58, 2.57, 23.09], [4.62, 0.64, 23.06], [3.08, 0.0, 23.85], [3.07, 4.97, 23.95], [3.07, 8.21, 23.94], [3.07, 3.16, 23.89], [4.61, 7.39, 24.54], [4.58, 5.67, 24.79], [7.68, 2.4, 7.28], [7.68, 0.69, 7.21], [9.22, 9.98, 7.82], [9.22, 5.07, 8.13], [9.22, 8.19, 8.06], [9.22, 3.26, 7.83], [7.68, 7.62, 8.79], [7.68, 5.69, 8.87], [6.15, 2.47, 9.78], [6.15, 0.63, 9.74], [7.68, 0.0, 10.61], [7.68, 5.05, 10.67], [7.68, 8.18, 10.65], [7.68, 3.17, 10.6], [9.22, 7.58, 11.51], [9.22, 5.66, 11.52], [7.68, 2.52, 12.41], [7.68, 0.62, 12.41], [9.22, 0.0, 13.29], [9.22, 5.03, 13.29], [9.22, 8.18, 13.29], [9.22, 3.15, 13.29], [7.68, 7.55, 14.18], [7.68, 5.66, 14.18], [6.15, 2.52, 15.07], [6.15, 0.62, 15.07], [7.68, 0.0, 15.95], [7.68, 5.03, 15.95], [7.68, 8.18, 15.95], [7.68, 3.15, 15.95], [9.22, 7.55, 16.84], [9.22, 5.66, 16.84], [7.68, 2.52, 17.73], [7.68, 0.62, 17.73], [9.22, 0.0, 18.62], [9.22, 5.03, 18.62], [9.22, 8.18, 18.62], [9.22, 3.15, 18.62], [7.68, 7.55, 19.5], [7.68, 5.66, 19.5], [6.15, 2.53, 20.4], [6.15, 0.63, 20.39], [7.69, 0.02, 21.27], [7.68, 5.04, 21.29], [7.68, 8.19, 21.29], [7.68, 3.15, 21.29], [9.21, 7.52, 22.14], [9.22, 5.65, 22.18], [7.68, 2.56, 23.09], [7.69, 0.64, 23.04], [6.17, 0.01, 23.91], [6.16, 5.0, 24.08], [6.16, 8.21, 24.0], [6.14, 3.16, 23.94], [7.68, 7.47, 24.81], [7.7, 5.68, 24.84], [5.32, 4.94, 50.39], [7.62, 7.46, 49.85], [5.31, 9.97, 47.19], [7.6, 7.44, 46.64], [5.3, 7.46, 44.12], [7.61, 4.94, 43.56], [5.3, 7.46, 40.93], [7.61, 9.97, 40.38], [5.3, 4.94, 37.84], [7.61, 7.46, 37.29], [5.3, 9.97, 34.66], [7.61, 7.46, 34.1], [5.28, 7.97, 31.74], [7.64, 5.19, 31.02], [7.61, 8.45, 27.18], [0.2, 1.8, 25.77], [5.32, 9.97, 50.39], [7.62, 2.43, 49.85], [5.31, 4.94, 47.19], [7.6, 2.41, 46.64], [5.3, 2.43, 44.12], [7.61, 9.97, 43.56], [5.3, 2.43, 40.93], [7.61, 4.94, 40.38], [5.3, 9.98, 37.84], [7.61, 2.43, 37.29], [5.3, 4.94, 34.66], [7.61, 2.43, 34.1], [5.3, 2.95, 31.62], [7.55, 10.02, 30.97], [5.84, 3.05, 28.2], [8.45, 5.29, 27.22], [0.71, 4.94, 50.39], [3.01, 7.46, 49.85], [0.7, 9.97, 47.19], [2.99, 7.44, 46.64], [0.69, 7.46, 44.12], [3.0, 4.94, 43.56], [0.69, 7.46, 40.93], [3.0, 9.97, 40.38], [0.69, 4.94, 37.84], [3.0, 7.46, 37.29], [0.69, 9.97, 34.66], [3.0, 7.46, 34.1], [0.72, 8.02, 31.71], [2.99, 5.12, 30.92], [3.15, 0.42, 26.35], [5.99, 1.83, 25.76], [0.71, 9.97, 50.39], [3.01, 2.43, 49.85], [0.7, 4.94, 47.19], [2.99, 2.41, 46.64], [0.69, 2.43, 44.12], [3.0, 9.97, 43.56], [0.69, 2.43, 40.93], [3.0, 4.94, 40.38], [0.69, 9.98, 37.84], [3.0, 2.43, 37.29], [0.69, 4.94, 34.66], [3.0, 2.43, 34.1], [0.69, 3.03, 31.65], [3.07, 10.05, 30.86], [0.58, 2.19, 28.49], [2.98, 4.94, 27.02]], "relaxed_positions_A": [[1.54, 2.4, 7.28], [1.54, 0.69, 7.21], [3.07, 9.98, 7.82], [3.07, 5.07, 8.13], [3.07, 8.19, 8.06], [3.07, 3.26, 7.83], [1.54, 7.62, 8.79], [1.54, 5.69, 8.87], [0.0, 2.47, 9.78], [9.22, 0.63, 9.74], [1.54, 0.0, 10.61], [1.54, 5.05, 10.67], [1.54, 8.18, 10.65], [1.54, 3.17, 10.6], [3.07, 7.58, 11.51], [3.07, 5.66, 11.52], [1.54, 2.52, 12.41], [1.54, 0.62, 12.41], [3.07, 0.0, 13.29], [3.07, 5.03, 13.29], [3.07, 8.18, 13.29], [3.07, 3.15, 13.29], [1.54, 7.55, 14.18], [1.54, 5.66, 14.18], [0.0, 2.52, 15.07], [0.0, 0.62, 15.07], [1.54, 0.0, 15.95], [1.54, 5.03, 15.95], [1.54, 8.18, 15.95], [1.54, 3.15, 15.95], [3.07, 7.55, 16.84], [3.07, 5.66, 16.84], [1.54, 2.52, 17.73], [1.54, 0.62, 17.73], [3.07, 0.0, 18.62], [3.07, 5.03, 18.62], [3.07, 8.18, 18.62], [3.07, 3.15, 18.62], [1.54, 7.55, 19.5], [1.54, 5.66, 19.5], [9.22, 2.53, 20.4], [0.0, 0.63, 20.4], [1.54, 0.02, 21.28], [1.53, 5.03, 21.28], [1.53, 8.19, 21.29], [1.53, 3.14, 21.28], [3.07, 7.52, 22.1], [3.07, 5.66, 22.13], [1.57, 2.58, 23.1], [1.55, 0.64, 23.07], [9.22, 0.02, 23.93], [9.2, 5.02, 24.02], [9.2, 8.22, 24.01], [0.01, 3.16, 23.95], [1.54, 7.42, 24.55], [1.55, 5.69, 24.74], [4.61, 2.4, 7.28], [4.61, 0.69, 7.21], [6.15, 9.98, 7.82], [6.15, 5.07, 8.13], [6.15, 8.19, 8.06], [6.15, 3.26, 7.83], [4.61, 7.62, 8.79], [4.61, 5.69, 8.87], [3.07, 2.47, 9.78], [3.07, 0.63, 9.74], [4.61, 0.0, 10.61], [4.61, 5.05, 10.67], [4.61, 8.18, 10.65], [4.61, 3.17, 10.6], [6.15, 7.58, 11.51], [6.15, 5.66, 11.52], [4.61, 2.52, 12.41], [4.61, 0.62, 12.41], [6.15, 0.0, 13.29], [6.15, 5.03, 13.29], [6.15, 8.18, 13.29], [6.15, 3.15, 13.29], [4.61, 7.55, 14.18], [4.61, 5.66, 14.18], [3.07, 2.52, 15.07], [3.07, 0.62, 15.07], [4.61, 0.0, 15.95], [4.61, 5.03, 15.95], [4.61, 8.18, 15.95], [4.61, 3.15, 15.95], [6.15, 7.55, 16.84], [6.15, 5.66, 16.84], [4.61, 2.52, 17.73], [4.61, 0.62, 17.73], [6.15, 0.0, 18.62], [6.15, 5.03, 18.62], [6.15, 8.18, 18.62], [6.15, 3.15, 18.62], [4.61, 7.55, 19.5], [4.61, 5.66, 19.5], [3.07, 2.53, 20.4], [3.08, 0.63, 20.39], [4.62, 0.02, 21.27], [4.62, 5.03, 21.29], [4.62, 8.19, 21.29], [4.61, 3.14, 21.27], [6.15, 7.52, 22.17], [6.15, 5.65, 22.21], [4.58, 2.58, 23.09], [4.62, 0.65, 23.06], [3.09, -0.0, 23.85], [3.08, 5.0, 23.93], [3.07, 8.2, 23.93], [3.07, 3.18, 23.94], [4.61, 7.4, 24.58], [4.59, 5.68, 24.78], [7.68, 2.4, 7.28], [7.68, 0.69, 7.21], [9.22, 9.98, 7.82], [9.22, 5.07, 8.13], [9.22, 8.19, 8.06], [9.22, 3.26, 7.83], [7.68, 7.62, 8.79], [7.68, 5.69, 8.87], [6.15, 2.47, 9.78], [6.15, 0.63, 9.74], [7.68, 0.0, 10.61], [7.68, 5.05, 10.67], [7.68, 8.18, 10.65], [7.68, 3.17, 10.6], [9.22, 7.58, 11.51], [9.22, 5.66, 11.52], [7.68, 2.52, 12.41], [7.68, 0.62, 12.41], [9.22, 0.0, 13.29], [9.22, 5.03, 13.29], [9.22, 8.18, 13.29], [9.22, 3.15, 13.29], [7.68, 7.55, 14.18], [7.68, 5.66, 14.18], [6.15, 2.52, 15.07], [6.15, 0.62, 15.07], [7.68, 0.0, 15.95], [7.68, 5.03, 15.95], [7.68, 8.18, 15.95], [7.68, 3.15, 15.95], [9.22, 7.55, 16.84], [9.22, 5.66, 16.84], [7.68, 2.52, 17.73], [7.68, 0.62, 17.73], [9.22, 0.0, 18.62], [9.22, 5.03, 18.62], [9.22, 8.18, 18.62], [9.22, 3.15, 18.62], [7.68, 7.55, 19.5], [7.68, 5.66, 19.5], [6.15, 2.53, 20.4], [6.15, 0.63, 20.39], [7.69, 0.01, 21.27], [7.68, 5.03, 21.3], [7.68, 8.19, 21.3], [7.69, 3.15, 21.28], [9.21, 7.52, 22.16], [9.22, 5.65, 22.18], [7.68, 2.56, 23.08], [7.69, 0.64, 23.04], [6.17, 0.02, 23.92], [6.17, 5.0, 24.08], [6.15, 8.21, 24.01], [6.14, 3.16, 23.94], [7.68, 7.47, 24.83], [7.7, 5.68, 24.86], [5.31, 4.94, 50.32], [7.61, 7.47, 49.78], [5.3, 9.97, 47.13], [7.59, 7.45, 46.58], [5.29, 7.46, 44.05], [7.6, 4.95, 43.49], [5.29, 7.46, 40.87], [7.6, 9.98, 40.31], [5.29, 4.95, 37.78], [7.6, 7.46, 37.22], [5.29, 9.98, 34.59], [7.6, 7.46, 34.04], [5.26, 7.98, 31.7], [7.62, 5.19, 31.0], [7.62, 8.43, 27.23], [0.19, 1.8, 25.77], [5.31, 9.98, 50.32], [7.61, 2.43, 49.78], [5.3, 4.94, 47.13], [7.59, 2.42, 46.58], [5.29, 2.43, 44.05], [7.6, 9.98, 43.49], [5.29, 2.43, 40.87], [7.6, 4.95, 40.31], [5.29, 9.98, 37.78], [7.6, 2.43, 37.22], [5.29, 4.95, 34.59], [7.6, 2.43, 34.04], [5.28, 2.94, 31.56], [7.52, 10.02, 30.98], [5.87, 3.19, 28.13], [8.55, 5.29, 27.21], [0.7, 4.94, 50.32], [3.0, 7.47, 49.78], [0.69, 9.97, 47.13], [2.98, 7.45, 46.58], [0.68, 7.46, 44.05], [2.99, 4.95, 43.49], [0.68, 7.46, 40.87], [2.99, 9.98, 40.31], [0.68, 4.95, 37.78], [2.99, 7.46, 37.22], [0.68, 9.98, 34.59], [2.99, 7.46, 34.04], [0.71, 8.06, 31.63], [2.99, 5.09, 30.79], [3.17, 0.37, 26.4], [5.97, 1.84, 25.75], [0.7, 9.98, 50.32], [3.0, 2.43, 49.78], [0.69, 4.94, 47.13], [2.98, 2.42, 46.58], [0.68, 2.43, 44.05], [2.99, 9.98, 43.49], [0.68, 2.43, 40.87], [2.99, 4.95, 40.31], [0.68, 9.98, 37.78], [2.99, 2.43, 37.22], [0.68, 4.95, 34.59], [2.99, 2.43, 34.04], [0.69, 3.09, 31.6], [3.08, 10.06, 30.79], [0.45, 2.04, 28.49], [2.88, 4.48, 26.76]], "largest_force_eV_per_A": 0.06}, "notes_on_the_results": {"warnings": ["Alone, the slab of SiC has states deep in its gap, as a face that isn't fully reconstructed does. Its bare levels, the dipole and the work may therefore be far from a real surface's, and so may the line-up where the crystals hardly bond.", "The joined cell has rearranged, moving an atom of I in InI by 4.3 Å, and another search could end elsewhere.", "The crystals have begun to react or mix, and the values include that. These atoms have lost at least half of their shortest bonds to their own crystal, and are bonded to the other: 1 I of InI (from In to Si)."]}, "run_times": ["structure search with the learned potential PET-MAD and D3 (232 atoms): 597 s on 16 vCPUs (Intel Xeon).", "r²SCAN+rVV10 potentials and edges of a bulk crystal in our DFT code, 2 runs (4 to 8 atoms): 4 to 9 s each on 16 vCPUs (AMD EPYC).", "HSE06 band edges of a bulk crystal in our DFT code, 2 runs (4 to 8 atoms): 6 to 8 s each on 16 vCPUs (AMD EPYC).", "r²SCAN+rVV10 relaxation of a slab in our DFT code, 3 runs (64 to 232 atoms): 77 to 976 s each on 16 vCPUs (Intel Xeon).", "r²SCAN+rVV10 single point of a slab in our DFT code, 3 runs (64 to 232 atoms): 44 to 354 s each on 16 vCPUs (Intel Xeon)."]}